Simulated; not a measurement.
{"formula": "Fr5AgO2Se", "space_group": "P4/mmm", "property": "orbital make-up of the electronic states", "method": {"name": "r²SCAN+rVV10, with Löwdin's projections of the states", "program": "our DFT code", "known_error": "In our tests on 61 crystals, our DFT code and VASP agreed within 0.05 eV on a centre and 1 point on a share nine times in ten, but another choice of orbitals often changes a share by 10 to 60% of itself, and typically moves a centre by 0.1 eV, or by 0.3 for an early metal's d and 0.7 for a metal's p."}, "notes": ["Our DFT code projects the states on free atoms' orbitals, made orthogonal by Löwdin's method, and our own script averages over energy, so counts and shares are approximate.", "A shell's centre is the mean energy of the middle 80% of its filled states, over all its element's atoms, and its marks are the means around their 10% and 90% points. Its count includes its share of the bonds, so a formally empty shell has one too.", "What a shell has below the lowest energy that is counted, as in the 2s bands of N, O and F, is left out, so its count can be short.", "Energies are from the valence-band top, and states are counted down to −12 eV. A shell may have gaps between its marks, so its centre is a mean and needn't be a level. Weight in a distant band can pull a mark far out, and the centre too.", "The shares of the highest filled and the lowest empty state are means over any states that are degenerate with them. Those within 0.3 eV can differ, since a flatter band nearby can outweigh that state.", "These states are calculated without spin–orbit coupling, which would split Se 4p.", "The remaining notes are on the crystal's structure and ground state.", "Nearly all the compounds of Fr from which the hull is built are copies of like elements' compounds, so a missing competing phase is likelier than usual.", "r²SCAN+rVV10 puts Cu's and Ag's filled d levels too high, so such a compound's gap is typically 0.6 to 1.1 eV too narrow, and can close."], "caution": "Some of these results are doubtful; see the notes after them.", "structure": {"cell": {"a": 5.956, "c": 9.875}, "sites": [["Fr", "1a", 0, 0, 0], ["Fr", "4i", 0, 0.5, 0.2588], ["Ag", "1b", 0, 0, 0.5], ["O", "2g", 0, 0, 0.2969], ["Se", "1c", 0.5, 0.5, 0]], "relaxed_in": "r²SCAN+rVV10", "starting_structure": "a guess, made by putting other elements into another crystal's structure, with its cell estimated from like compounds, by learned potentials and a fit to DFT's volumes"}, "values": {"filled_shells": {"Ag 4d": {"electrons_per_atom": 9.6, "centre_eV": -3.76, "lower_mark_eV": -4.4, "upper_mark_eV": -2.1}, "O 2p": {"electrons_per_atom": 5.3, "centre_eV": -1.46, "lower_mark_eV": -4.4, "upper_mark_eV": -0.2}, "Se 4p": {"electrons_per_atom": 5.3, "centre_eV": -1.02, "lower_mark_eV": -1.2, "upper_mark_eV": -0.9}}, "shares_within_0.3_eV_of_the_valence_band_top_percent": {"O 2p": 79, "Ag 4d": 14, "the rest": 7}, "shares_within_0.3_eV_of_the_conduction_band_bottom_percent": {"O 2p": 7, "Ag 4d": 5, "Se 4p": 3, "the rest": 85}, "shares_of_the_highest_filled_state_percent": {"O 2p": 80, "Ag 4d": 13, "Se 4p": 1, "the rest": 6}, "shares_of_the_lowest_empty_state_percent": {"Ag 4d": 7, "O 2p": 7, "the rest": 86}}, "ground_state": {"method": "r²SCAN+rVV10", "program": "our DFT code", "energy_above_hull_meV_per_atom": 33, "magnetic_order": "none"}, "notes_on_the_results": {"notes": ["The rest of the states lies in shells that aren't named, such as most elements' outer s, or in no orbital, as between the atoms. At the conduction-band bottom it is so large that the named shells are a poor description. Most metals' empty p shells aren't projected on, so their neighbours' counts and shares take in part of that weight."]}, "run_times": {"this_property": ["Our DFT code, r²SCAN+rVV10 single point with density of states (9 atoms, 75 k-points, 600-point k-mesh for the density of states): 27 s on 16 vCPUs (Intel Xeon)."]}}